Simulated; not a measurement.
{"reaction": "Pt(CO)3(N2) → Pt(CO)2(N2) + CO", "what": "Loss of CO from tricarbonyl(dinitrogen)platinum as a neutral molecule, in the gas", "ligands": {"CO": "carbonyl", "N2": "dinitrogen"}, "about": "Each species is calculated as one uncharged molecule in vacuum, in its lowest form found, whatever its form in a real solid, liquid or vapour. Molecules are chosen to fill series, and some have never been made.", "series": ["Loss of CO from Pt(CO)3Z (Z neutral) as a neutral molecule, in the gas"], "method": {"program": "The DFT code, in Gaussian basis sets, with all electrons and scalar relativity (X2C).", "structures": "Shapes, conformers and spins were searched with the learned potential OrbMol-v2. The lowest few of each spin were then relaxed in PBE0-D3(BJ), which also gave the harmonic vibrations. That used x2c-TZVPPall on C and H, and the energies' basis on other atoms."}, "no_result": "No intact minimum of Pt(CO)3(N2) was found: in PBE0-D3(BJ) it rearranged as it relaxed, with 1 N–Pt bond broken.", "run_times": ["search over shapes, conformers and spins, with the learned potential OrbMol-v2, 3 runs (2 to 9 atoms): 11 to 28 s each on 4 vCPUs (AMD EPYC, Intel Xeon).", "PBE0-D3(BJ) relaxations and vibrations, in the DFT code (9 atoms): 139 s on 8 vCPUs (AMD EPYC).", "PBE0-D3(BJ) relaxations and vibrations, in the DFT code, 2 runs (2 to 7 atoms): 6 to 624 s each on 4 vCPUs (AMD EPYC).", "single points in four functionals, with PBE0's charges and bond orders, in the DFT code, 2 runs (2 to 7 atoms): 9 to 124 s each on 4 vCPUs (AMD EPYC)."]}